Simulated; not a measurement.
{"property": "nucleation of a metal on a surface: a small cluster", "metal": "Co", "atoms": 2, "substrate": "Si(100)-(2×1), with one F on each dimer atom", "series": ["Co clusters on Si(100)-(2×1), with one F on each dimer atom, by the number of atoms", "Clusters of 2 atoms on Si(100)-(2×1), with one F on each dimer atom, by the metal", "Clusters of 2 Co atoms, by the substrate"], "slab": "The slab was cut from the bulk crystal, with 7 atomic layers and an H-capped back. The lowest 2 layers and their H are held. Its cell has 80 atoms.", "method": "Plane-wave PAW DFT, with a dipole correction, a 2×2 k-mesh shifted off Γ and 0.03 eV of Gaussian smearing, from which the energies are extrapolated to none. r²SCAN+rVV10 (cutoff 570 eV) chose the structures. PBEsol (510 eV) and rev-vdW-DF2 (510 eV) relaxed those again wherever they give a value, with no wider search. All are on r²SCAN+rVV10's lattice. HSE06+D3(BJ) (510 eV) gives single points on r²SCAN+rVV10's structures. In the DFT code each final energy had a search for lower electronic states with collinear spins, which doesn't try every magnetic order. There is no spin–orbit, zero-point or thermal term, and no vibrations were calculated. The free atom is in each method's lowest state, which needn't be the real atom's.", "search": "The learned potentials PET-MAD-S v1.6.0 and PET-OMat-S v1.0.0 (with D3) and a third one relaxed 430 random, grown and altered starts, and any that split or came within 4.3 Å of its periodic image was dropped. r²SCAN+rVV10 at 450 eV on a 1×1 k-mesh shifted off Γ began to relax 8 of their low structures, and went on with 1, of which 1 had the full settings. A potential also chose some of the relaxations' steps, but every structure here ends on DFT's own forces (at most 0.06 eV/Å, or 0.08 in the other relaxed methods).", "definitions": "On the learned potentials most of this metal's clusters break bonds of this surface, so flat and heaped ones aren't compared. The energies are of the lowest structure that was met by relaxing clusters onto the surface, and include any reaction, so the binding against free atoms is only a lower bound. A positive binding is a gain.", "known_errors": "This method missed our own marks against measurements. In r²SCAN+rVV10, dimers' binding on metals had a median error of 47% (0.09 eV; always guessing the measured median gives 34%), too strong in 6 of 14, with the right sign in 10 of 11 changes over 0.1 eV. Lone atoms' binding, nearly all on metals, had a median error of 26% (0.53 eV; always guessing the measured median gives 15%), too strong in 21 of 26, with the right sign in 48 of 62 changes over 0.1 eV. Whether the flat cluster of six is the lower gave the observed wetting in 50 of 59 pairs, and wrongly said 'wets' in 9 and 'does not wet' in 0, while guessing that metals alone are wetted gets 50. No nitride, silica or passivated face was among these. A search of twice the effort from another seed, on 5 random pairs of this sort, ended over 0.1 eV lower for 3 of 10 structures and as much higher for 1 (by at most 0.6 eV, or 4% of that one's binding against free atoms).", "doubts": ["Some of these results are doubtful; see the notes after them."], "energies_eV": {"binding per atom, against lone adatoms": {"r²SCAN+rVV10": 0.08, "PBEsol": -0.04, "rev-vdW-DF2": 0.03, "HSE06+D3(BJ)": 0.14}, "energy per atom over the bulk metal": {"r²SCAN+rVV10": 1.03, "PBEsol": 0.6, "rev-vdW-DF2": 0.93}, "binding per atom, against free atoms": {"r²SCAN+rVV10": 3.87, "PBEsol": 5.22, "rev-vdW-DF2": 4.24, "HSE06+D3(BJ)": 2.45}}, "agreement_on_the_sign": {"binding per atom, against lone adatoms": "too close to tell, as a value is within 0.04 eV of zero"}, "structures_in_r²SCAN+rVV10": {"surface_cell_ang": [[10.87, 0.0], [0.0, 10.87]], "lowest": {"shape": "a line", "distances_between_neighbours_ang": [2.45], "each_atom's_nearest_in_the_slab_ang": ["Si 2.22, Si 2.23, Si 2.23, Si 2.40, Si 2.52, Si 2.54", "Si 2.17, Si 2.25, Si 2.25, Si 2.27, Si 2.27"], "heights_over_the_clean_slab's_highest_atom_but_H_ang": [-2.96, -1.94], "slab_bonds_parted": {"Si–Si": 1}, "largest_move_of_a_slab_atom_but_H_ang": 0.39, "atoms'_Hirshfeld_moments_muB": [1.2, 0.1], "moment_of_the_cell_muB": 2.0, "highest_filled_and_lowest_empty_level_on_the_mesh_from_the_vacuum_eV": [-6.4, -5.77], "binding_within_the_cluster_lifted_off_and_frozen_eV": 1.82, "binding_of_that_frozen_cluster_to_the_slab_eV": 5.91, "distance_to_its_periodic_image_ang": 9.5, "atoms_from_its_middle_ang": ["Co -0.78 -0.79 -0.51", "Co 0.79 0.79 0.51"], "nearest_slab_atoms_ang": ["Si 0.71 0.71 -1.66", "Si 0.51 -1.67 1.07", "Si -1.67 0.50 1.07", "Si -2.10 -2.10 -1.75", "Si -0.79 2.28 -0.07", "Si 2.27 -0.79 -0.08", "Si 2.95 1.15 1.07", "Si 1.15 2.96 1.07", "Si -0.66 -0.66 -3.02", "Si -0.68 -3.31 -0.20", "Si -3.31 -0.68 -0.21", "F 3.48 0.92 2.56", "F 0.94 3.48 2.57"]}}, "states_in_HSE06+D3(BJ)": {"lowest": {"moment_of_the_cell_muB": 2.0, "highest_filled_and_lowest_empty_level_on_the_mesh_from_the_vacuum_eV": [-6.77, -5.47]}, "clean slab": {"band_edges_from_the_vacuum_on_a_2x2_mesh_through_Gamma_eV": [-7.05, -5.41]}}, "lone_adatom": {"binding_against_the_free_atom_eV": {"r²SCAN+rVV10": 3.79, "PBEsol": 5.26, "rev-vdW-DF2": 4.21, "HSE06+D3(BJ)": 2.3}, "in_r²SCAN+rVV10": {"each_atom's_nearest_in_the_slab_ang": ["Si 2.15, Si 2.15, Si 2.25, Si 2.32, Si 2.32, Si 2.32"], "heights_over_the_clean_slab's_highest_atom_but_H_ang": [-1.96], "largest_move_of_a_slab_atom_but_H_ang": 0.16, "bader_charge_e": -0.71, "atoms'_Hirshfeld_moments_muB": [0.5], "moment_of_the_cell_muB": 1.0, "highest_filled_and_lowest_empty_level_on_the_mesh_from_the_vacuum_eV": [-6.39, -5.94]}}, "free_atom's_unpaired_electrons": {"r²SCAN+rVV10": 3.0, "PBEsol": 3.0, "rev-vdW-DF2": 3.0, "HSE06+D3(BJ)": 3.0}, "bulk_metal_cohesive_energy_eV": {"r²SCAN+rVV10": 4.89, "PBEsol": 5.82, "rev-vdW-DF2": 5.17}, "fcc_Co_over_the_hcp_that_is_the_reference_eV": {"r²SCAN+rVV10": -0.04, "PBEsol": 0.02, "rev-vdW-DF2": 0.02}, "clean_slab_in_r²SCAN+rVV10": {"band_edges_from_the_vacuum_on_a_2x2_mesh_through_Gamma_eV": [-6.68, -5.48]}, "notes_on_the_results": {"doubts": ["The lone adatom lies 2.0 Å below the slab's highest atom but H, and so in the surface or a hollow of it.", "An atom of the lowest cluster lies 3.0 Å below the slab's highest atom but H, and so in the surface or a hollow of it.", "The cluster that the energies use lies wholly beneath the slab's top layer, so they say nothing of how the metal binds to this surface or wets it.", "On the learned potentials, bonds of the slab parted under 76% of the clusters of four that were let down on it. Such structures are many, so a lower one may well have been missed, for the lone adatom too."]}, "run_times": ["relaxations with a learned potential, and not DFT, 3 runs (81 to 82 atoms): 7 to 11 s each on one shared H100.", "search for a cluster's structures on the learned potential PET-MAD-S v1.6.0, 2 runs (81 to 82 atoms): 389 to 1,016 s each on 8 vCPUs (AMD EPYC).", "search for a cluster's structures on the learned potential PET-OMat-S v1.0.0, 2 runs (81 to 82 atoms): 340 to 775 s each on 8 vCPUs (AMD EPYC).", "r²SCAN+rVV10 points of a first look at a cluster, in the DFT code, 9 runs (81 to 82 atoms): 73 to 182 s each on 8 vCPUs (AMD EPYC, AMD EPYC 9755, Intel Xeon).", "r²SCAN+rVV10 points of a first look at a cluster (first steps chosen on PET-MAD-S v1.6.0, corrected to them), in the DFT code, 2 runs (81 to 82 atoms): 198 to 408 s each on 8 vCPUs (AMD EPYC 9755).", "r²SCAN+rVV10 points of a first look at a cluster (first steps chosen on PET-OMat-S v1.0.0, corrected to them), in the DFT code, 5 runs (81 to 82 atoms): 122 to 407 s each on 8 vCPUs (AMD EPYC, AMD EPYC 9755, Intel Xeon).", "r²SCAN+rVV10 points that relax a cluster (first steps chosen on PET-MAD-S v1.6.0, corrected to them), in the DFT code, 2 runs (81 to 82 atoms): 43 to 120 s each on 8 vCPUs (AMD EPYC 9755, Intel Xeon).", "r²SCAN+rVV10 points that relax a cluster, with the search for lower states (first steps chosen on PET-MAD-S v1.6.0, corrected to them), in the DFT code, 2 runs (81 to 82 atoms): 261 to 341 s each on 16 vCPUs (AMD EPYC).", "PBEsol points that relax a cluster, with the search for lower states (first steps chosen on PET-MAD-S v1.6.0, corrected to them), in the DFT code, 2 runs (81 to 82 atoms): 179 to 243 s each on 16 vCPUs (AMD EPYC 9755, Intel Xeon).", "rev-vdW-DF2 points that relax a cluster, with the search for lower states (first steps chosen on PET-MAD-S v1.6.0, corrected to them), in the DFT code, 2 runs (81 to 82 atoms): 160 to 267 s each on 16 vCPUs (AMD EPYC, Intel Xeon).", "HSE06+D3(BJ) single point of a cluster on its slab, with the search for lower states, in the DFT code, 2 runs (81 to 82 atoms): 995 to 1,129 s each on 32 vCPUs (AMD EPYC, AMD EPYC 9755).", "r²SCAN+rVV10 single points of a cluster lifted off its slab, with the search for lower states, in the DFT code (2 atoms): 490 s on 8 vCPUs (AMD EPYC 9755).", "r²SCAN+rVV10 relaxation of a clean slab (80 atoms): 131 s on 16 vCPUs (Intel Xeon).", "test of whether clusters break a slab's bonds, on the learned potential PET-MAD-S v1.6.0 (84 atoms): 244 s on 4 vCPUs (Intel Xeon).", "test of whether clusters break a slab's bonds, on the learned potential PET-OMat-S v1.0.0 (84 atoms): 149 s on 4 vCPUs (Intel Xeon).", "drawing of a cluster's random starts, 5 runs (81 to 83 atoms): 2 to 4 s each on 4 vCPUs (AMD EPYC, Intel Xeon).", "r²SCAN+rVV10 points that relax a cluster (first steps chosen on PET-OMat-S v1.0.0, corrected to them), in the DFT code, 3 runs (81 atoms): 141 to 388 s each on 8 vCPUs (AMD EPYC, Intel Xeon).", "PBEsol relaxation of a clean slab, 2 runs (80 atoms): 22 to 46 s each on 16 vCPUs (AMD EPYC, Intel Xeon 6975P-C).", "rev-vdW-DF2 relaxation of a clean slab, 2 runs (80 atoms): 29 to 92 s each on 16 vCPUs (Intel Xeon).", "r²SCAN+rVV10 single point of a clean slab, with the search for lower states, in the DFT code (80 atoms): 118 s on 16 vCPUs (Intel Xeon).", "r²SCAN+rVV10 states of a free atom in the DFT code (1 atoms): 275 s on 8 vCPUs (AMD EPYC).", "r²SCAN+rVV10 relaxation of a bulk metal in the DFT code, 2 runs (1 to 2 atoms): 14 to 17 s each on 8 vCPUs (AMD EPYC).", "r²SCAN+rVV10 single point of a clean slab, for its band edges, in the DFT code (80 atoms): 17 s on 32 vCPUs (Intel Xeon).", "PBEsol single point of a clean slab, with the search for lower states, in the DFT code (80 atoms): 43 s on 16 vCPUs (Intel Xeon).", "PBEsol states of a free atom in the DFT code (1 atoms): 52 s on 8 vCPUs (AMD EPYC).", "PBEsol relaxation of a bulk metal in the DFT code, 2 runs (1 to 2 atoms): 7 to 13 s each on 8 vCPUs (AMD EPYC).", "rev-vdW-DF2 single point of a clean slab, with the search for lower states, in the DFT code (80 atoms): 142 s on 16 vCPUs (Intel Xeon).", "rev-vdW-DF2 states of a free atom in the DFT code (1 atoms): 67 s on 8 vCPUs (AMD EPYC).", "rev-vdW-DF2 relaxation of a bulk metal in the DFT code, 2 runs (1 to 2 atoms): 10 to 15 s each on 8 vCPUs (AMD EPYC).", "HSE06+D3(BJ) single point of a clean slab, with the search for lower states, in the DFT code (80 atoms): 447 s on 32 vCPUs (Intel Xeon).", "HSE06+D3(BJ) states of a free atom in the DFT code (1 atoms): 136 s on 8 vCPUs (AMD EPYC).", "HSE06+D3(BJ) single point of a clean slab, for its band edges, in the DFT code (80 atoms): 26 s on 32 vCPUs (AMD EPYC 9755)."]}